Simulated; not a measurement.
{"film": "amorphous In–Ga–Zn oxide (In:Ga:Zn = 1:1:4)", "defect": "one added Cl", "method": "Plane-wave PAW DFT in our DFT code, at the one k-point (¼, ¼, ¼) and at the film's own fixed lattice. r²SCAN found the structures, with the middle of a smooth cutoff at 330 eV in the searches and then at 540 eV. HSE06, DD-PBE0 and HISS are single points at those structures, at 510 eV. DD-PBE0 has 1/ε∞ = 0.272 of exact exchange, by the film's calculated ε∞, and HISS is a double range-separated hybrid. An even number of electrons was relaxed without spin, and then tested for a lower magnetic state in r²SCAN, but not in the hybrids. \"HSE06, relaxed\" is no single point, but has each structure converged again in HSE06. At each charge DFT relaxed starting structures about the site. Where a first round of those gave a form of the wanted sort, with an even number of electrons, a learned potential proposed more. The lowest form of that sort was taken, which needn't be the lowest in the cell. Where hops were searched, it then settled, step by step, into any lower minimum that it reaches with its charge kept, either over less than 0.2 eV or, if that minimum is no hop away, by a way no higher than its lowest hop. The film wasn't annealed about it. Only the ion Cl⁻ was searched, between the film's atoms or in the place of an O that it pushes out. The first starts lay within about 3.5 Å of the chosen O, and were followed wherever they relaxed to. A hop moves the defect by over 1.5 Å, or changes which anions are bonded to each other. It keeps its charge all the way, and in r²SCAN has a barrier back of at least 0.15 eV. Ways on which the charge leaves for a band weren't aimed at, and don't count. A move of under 2.5 Å counts only if the ion both loses a metal and gains one. Changing places with an O was hardly searched. A hop may only cross the void that it's in, and leaving that can take several times as much, so the lowest doesn't show how mobile it is. A hop's barrier is r²SCAN's highest saddle over the start, with no zero-point energy or correction for images. Where it has several, those within 0.1 eV of that one were tested too, and some lower ones, as where its prefactor is large. Its rate adds the waiting time over any of them that lengthens the wait by a quarter or more in some method. An untested one may still be the slowest. A rate is along that one way, and counts no time in any minimum but the start. A hop's end may fall further. A single hop may be undone, so these aren't the activation energies of diffusion. Rates are from harmonic transition-state theory with quantum modes and no thermal expansion, times Skodje and Truhlar's tunnelling factor for a parabolic barrier. A prefactor is one saddle's rate divided by exp(−barrier/kT), so it includes the zero-point energy, which the barrier leaves out. Every method's rate has r²SCAN's prefactor, in which any other mode within 15 cm⁻¹ of zero counts as 15. A hop is a site's lowest of its sort in r²SCAN, even where the defect would sooner ionise. A site has no value where none of that sort was converged, and may have none where its search suggests a lower one, so those that have one needn't be typical. Nor has it one in a method in which the hop is shallow, with a filled level at its start or a counted saddle over the conduction edge or within 0.3 eV of it. Of a site's hops that end with the same sort of bonds among anions, only the lowest counts, and none does where a lower way was left unjoined. Two sites that lead to one form and hop count once. Each quantity is over the sites that have it in all the methods shown, if there are at least four, and a method that lacks over a fifth of its sites isn't shown. Any groups are by the metals about the defect's anion at the start.", "film's_making": "The film is modelled by 6 cubic, periodic and stoichiometric cells of 156 atoms, with no surface and no hydrogen of their own. A learned potential cooled each from a melt, at 10 K/ps from 1,900 to 700 K, at no pressure. 2 more of this film's cells were dropped for beginning to crystallise. r²SCAN relaxed the cells to zero pressure, though a cube keeps a shear stress of about 1 GPa, and aged them: it put a vacancy (neutral, and +2) or a proton at each O, or a hydride beside each metal atom, relaxed, undid that and relaxed again, and kept any form that was over 0.04 eV lower with no O–O or metal–metal bond. A wider search can still find lower ones. A sputtered or ALD film isn't made so, and its structure may differ.", "known_errors": {"hops": "At 14 sites of seven such defects in two compositions, r²SCAN's search was repeated with about twice the starts and paths. Two, of F and Cl in an O's place, found lower starts and hadn't ended. Of the others' 14 lowest barriers, eight stayed within 0.05 eV, and six fell, by 3 to 23%, so a lower hop is often missed. Converged again in cells four times as large, in r²SCAN at the lower cutoff, 13 barriers moved by 0.06 eV (root mean square; 4% of their mean), and one of them by about 20%. Another, which moves 26 atoms, didn't converge there. At the same structures, 94 r²SCAN barriers, none of them O₂'s, differed in VASP by 0.05 eV (root mean square; 4% of their mean), and the oxide ion's by 9%. Against the RPA at the same structures, 131 barriers of F, Cl, N₂ and the oxide ion differed by 8% in r²SCAN, 4% in HSE06, 5% in DD-PBE0 and 14% in HISS (root mean squares, over their mean of 1.3 eV). These defects' prefactors weren't tested, and nor was the harmonic approximation."}, "lab_check": {"hops": "We know of no measured barrier or rate that is surely this defect's, so these values are unchecked."}, "density_g/cm³": 5.7, "sites": "6 in 6 cells, each an O that was chosen at random, apart from its cell's others", "of_which_are_in_a_lower_form_of_their_cell,_to_which_the_defect_led,_and_needn't_be_typical": 1, "sites_at_which_a_hop_was_found,_by_charge": {"−1": 6}, "the barrier of the lowest hop found at charge −1 (Cl moves to another place), in eV": {"sites": 6, "mean": {"r²SCAN": 1.51, "HSE06": 1.54, "DD-PBE0": 1.55, "HISS": 1.64, "HSE06, relaxed": 1.54}, "standard_deviation": {"r²SCAN": 0.68, "HSE06": 0.68, "DD-PBE0": 0.68, "HISS": 0.7, "HSE06, relaxed": 0.67}, "least": {"r²SCAN": 0.19, "HSE06": 0.23, "DD-PBE0": 0.25, "HISS": 0.36, "HSE06, relaxed": 0.25}, "most": {"r²SCAN": 2.14, "HSE06": 2.22, "DD-PBE0": 2.27, "HISS": 2.51, "HSE06, relaxed": 2.22}}, "log10 of the rate per second of the lowest hop found at charge −1 (Cl moves to another place), at 100 °C": {"sites": 6, "mean": {"r²SCAN": -8.2, "HSE06": -8.7, "DD-PBE0": -8.8, "HISS": -10.0, "HSE06, relaxed": -8.7}, "standard_deviation": {"r²SCAN": 9.2, "HSE06": 9.2, "DD-PBE0": 9.2, "HISS": 9.4, "HSE06, relaxed": 9.1}}, "log10 of the rate per second of the lowest hop found at charge −1 (Cl moves to another place), at 250 °C": {"sites": 6, "mean": {"r²SCAN": -2.4, "HSE06": -2.7, "DD-PBE0": -2.8, "HISS": -3.6, "HSE06, relaxed": -2.8}, "standard_deviation": {"r²SCAN": 6.6, "HSE06": 6.6, "DD-PBE0": 6.6, "HISS": 6.7, "HSE06, relaxed": 6.5}}, "log10 of the rate per second of the lowest hop found at charge −1 (Cl moves to another place), at 400 °C": {"sites": 6, "mean": {"r²SCAN": 0.8, "HSE06": 0.6, "DD-PBE0": 0.5, "HISS": -0.1, "HSE06, relaxed": 0.6}, "standard_deviation": {"r²SCAN": 5.1, "HSE06": 5.1, "DD-PBE0": 5.1, "HISS": 5.2, "HSE06, relaxed": 5.0}}}